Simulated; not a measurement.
{"material": "I4/m Nb₅Se₄(100) on Fm-3m GeTe(110)", "family": "metals on semiconductors and insulators", "design": {"substrate": "GeTe Fm-3m", "film": "Nb5Se4", "fit": 1}, "method": "One abrupt interface between two stoichiometric slabs in vacuum, at 0 K, with the film strained to the substrate. Indices are on the axes of each space group's standard setting. Each crystal was relaxed beforehand in r²SCAN+rVV10 in VASP. The learned potential PET-MAD ranked its faces and endings, and with D3 chose the arrangement, and but for magnetic metals and some other magnets set the film's thinning and inner displacements and each slab's far face, which DFT holds as they are. r²SCAN+rVV10 in our DFT code (PAW, 480 eV, dipole correction) relaxed up to 6 Å on each side of the interface, and the same atoms of each slab alone, for up to three pairs of endings. The values are those of the pair with the highest work of separation less the cost of its two cuts, which is the potential's less what the bare slabs gain in DFT. Band edges are those of the unstrained bulk crystals in HSE06, plus any spin–orbit shift from r²SCAN in VASP, lined up by the atoms' potentials in each slab's middle, and followed to the interface along any field there.", "check_against_measurements": {"summary": "The barriers were compared with published measurements on 249 pairs, whatever face was measured and with a pair's two barriers related by its measured gap, and were 0.45 eV off for electrons and 0.53 for holes (root mean square), with the largest misses on wide gaps. Their differences between two substrates under one metal beat predicting none, though for electrons only narrowly without the gaps of over 5 eV, but those between two metals on one substrate didn't: they were 0.44 eV off against 0.38, though 70% of those measured at 0.2 eV or more had the right sign. The works were compared with those of 62 pairs, mostly from liquid drops on ceramics or glass and then raised by 28% (the median by which the solid metals' calculated surface energies exceed their liquids' measured surface tensions), and were 0.76 J/m² too high on average, most of all on nitrides, SiC and diamond, and their differences were worse than predicting none (1.04 against 0.54 J/m²). The dipole is unchecked. Where two metals' barriers were calculated to differ by 0.65 eV or more, the measured difference was typically a third of that, so a ranking of metals is the calculation's, and may not hold in real contacts. The 25 electron barriers that were calculated at 0.6 eV or less, with 1.5 eV or more for holes, were 0.5 eV too low on average. About a fifth of the library was added after this comparison: most of its magnets, ordered alloys and semimetals, every crystal of over 24 atoms, and those with Pr, Nd or a noble gas. Eleven electron barriers with those metals, seven of them Cr's, were then 0.77 eV off, or 0.43 without Cr on BN, which was 2.2 eV too low. Three more were stopped unfinished.", "properties": {"electron barrier": {"bar": "missed, with an error in a change of substrate of 0.63 eV, against a bar of 0.40 and 1.31 for predicting no change", "least_change_taken_as_resolved": "0.65 eV"}, "hole barrier": {"bar": "missed, with an error in a change of substrate of 0.80 eV, against a bar of 0.40 and 1.71 for predicting no change", "least_change_taken_as_resolved": "0.8 eV"}}, "failed": {"a barrier's change between two metals on one substrate": "an error of 0.44 eV, against a bar of 0.40 and 0.38 for predicting no change", "work of separation": "an error in a change of 1.04 J/m², against a bar of 0.45 and 0.54 for predicting no change"}}, "known_limit": "Against measurements of liquid metals on crystals with a gap, this method's works of separation did worse than predicting no change. They are those of ideal, clean faces, and can be many times the measured ones, above all on diamond, SiC and nitrides. Our DFT code often warns that a k-mesh, which is shifted off Γ, lacks the crystal's symmetry. For 107 bulk crystals with that warning, the HSE06 gaps were within 0.1 eV of VASP's. Its effect on the slabs is untested.", "warnings": ["Spin–orbit coupling may close or invert GeTe's gap, which these edges don't allow for, so they may be out by a few tenths of an eV.", "Nothing tests how far the two crystals would react in time, or whether this interface could be grown. Other faces, endings or oxygen contents can give very different values."], "caution": "Some of these results are doubtful; see the notes after them.", "substrate": {"formula": "GeTe", "space_group": "Fm-3m", "lattice_lengths_A": [5.945, 5.945, 5.945], "face": "(110)", "cells_in_the_ending": 1, "outer_planes_before_relaxing": "GeTe, GeTe at 2.1 Å", "on_the_relaxed_bare_face": "each element's outermost atom lies at a depth of 0.0 Å for Te and 0.3 Å for Ge", "hse06_gap_eV": 0.28, "r2scan_rvv10_gap_without_spin_orbit_coupling_eV": 0.12, "spin_orbit_coupling_included": true, "bare_ionisation_energy_eV": 4.57, "bare_electron_affinity_eV": 4.29}, "film": {"formula": "Nb5Se4", "space_group": "I4/m", "lattice_lengths_A": [9.904, 9.904, 3.444], "face": "(100)", "cells_in_the_ending": 1, "outer_planes_before_relaxing": "Se, Nb at 0.9 Å, Nb at 1.5 Å, Se at 2.2 Å", "on_the_relaxed_bare_face": "each element's outermost atom lies at a depth of 0.0 Å for Se and 1.4 Å for Nb", "note": "The lattice lengths are the unstrained crystal's, and the bare levels the strained film's.", "bare_work_function_eV": 4.08}, "fit": "3 cells of Nb₅Se₄(100) on 4 of GeTe(110), with [01-1] along [1-1-1], in 100.0 Å² and 169 atoms; the film is strained by −0.4% and −2.0% in the plane and +1.2% along its normal", "values": {"electron_barrier_eV": 0.02, "hole_barrier_eV": 0.26, "work_of_separation_J_per_m2": 0.3, "shortest_distance_across_A": 2.65, "interface_dipole_eV": -0.22}, "standard_errors": {"electron_barrier_eV": 0.2, "hole_barrier_eV": 0.2, "interface_dipole_eV": 0.2}, "definitions": {"electron_barrier_eV": "The substrate's conduction edge less the Fermi level.", "hole_barrier_eV": "The Fermi level less the substrate's valence edge.", "work_of_separation_J_per_m2": "The energy to part the interface into two relaxed slabs, with the film still strained.", "shortest_distance_across_A": "The shortest distance between an atom of the substrate and one of the film.", "interface_dipole_eV": "How far joining raises the film's levels against the substrate's, from where a common vacuum level puts them.", "standard_errors": "Rough allowances for tied endings, a field in a slab, charge in r²SCAN's bands or a semimetal's gap on the k-mesh. They aren't statistical, and leave out the method's own error."}, "search": ["the learned potential PET-MAD, with D3's dispersion, relaxed 32 placings, and has a work of separation of 0.39 J/m² for this one", "GeTe ends, before relaxing and in one cell of its face, in GeTe, GeTe at 2.1 Å", "Nb₅Se₄ ends, before relaxing and in one cell of its face, in Se, Nb at 0.9 Å, Nb at 1.5 Å, Se at 2.2 Å"], "other_endings": [], "bonding": "shortest distance across 2.65 Å (Se–Ge, the film's atom first); contacts within 1.17 times their covalent radii and 0.7 Å of both atoms' shortest: Se–Ge 1.0 per nm² at 2.65 Å, Nb–Ge 1.0 per nm² at 2.80 Å, Nb–Te 2.0 per nm² at 2.88–3.42 Å", "structure": {"cell_A": [[8.407, 5.945, 0.0], [-8.407, 5.945, 0.0], [0.0, 0.0, 53.76]], "symbols": "Ge Te Ge Te Ge Te Ge Te Ge Te Ge Te Ge Te Ge Te Ge Te Ge Te Ge Te Ge Te Ge Te Ge Te Ge Te Ge Te Ge Te Ge Te Ge Te Ge Te Ge Te Ge Te Ge Te Ge Te Ge Te Ge Te Ge Te Ge Te Ge Te Ge Te Ge Te Ge Te Ge Te Ge Te Ge Te Ge Te Ge Te Ge Te Ge Te Ge Te Ge Te Ge Te Ge Te Ge Te Se Nb Nb Se Nb Se Nb Nb Se Se Nb Nb Se Nb Se Nb Nb Se Se Nb Nb Se Nb Se Nb Nb Se Se Nb Nb Se Nb Se Nb Nb Se Se Nb Nb Se Nb Se Nb Nb Se Se Nb Nb Se Nb Se Nb Nb Se Se Nb Nb Se Nb Se Nb Nb Se Se Nb Nb Se Nb Se Nb Nb Se Se Nb Nb Se Nb Se Nb Nb Se", "substrate_atoms": 88, "positions_from_the_learned_potential_A": [[-4.2, 6.12, 7.44], [-4.2, 8.83, 7.15], [-2.1, 8.98, 9.03], [-2.1, 5.88, 9.27], [-4.2, 6.14, 11.56], [-4.2, 8.86, 11.48], [-2.1, 8.92, 13.51], [-2.1, 5.94, 13.51], [-4.2, 5.94, 15.61], [-4.2, 8.92, 15.61], [-2.1, 8.92, 17.71], [-2.1, 5.94, 17.71], [-4.2, 5.94, 19.82], [-4.2, 8.92, 19.82], [-2.1, 8.92, 21.92], [-2.1, 5.94, 21.92], [-4.17, 5.78, 23.92], [4.16, 3.03, 24.0], [-1.84, 9.05, 26.29], [-2.39, 5.98, 26.54], [-3.38, 5.27, 29.05], [-5.8, 6.24, 29.48], [0.0, 0.17, 7.44], [0.0, 2.89, 7.15], [2.11, 3.04, 9.03], [-6.3, 5.88, 9.27], [0.0, 0.19, 11.56], [-0.0, 2.92, 11.48], [2.1, 2.97, 13.51], [-6.31, 5.94, 13.51], [0.0, 0.0, 15.61], [0.0, 2.97, 15.61], [2.1, 2.97, 17.71], [-6.31, 5.94, 17.71], [0.0, 0.0, 19.82], [0.0, 2.97, 19.82], [2.1, 2.97, 21.92], [-6.31, 5.94, 21.92], [0.1, 11.81, 23.99], [0.05, 3.04, 24.15], [2.06, 2.89, 26.1], [-6.38, 5.99, 25.96], [-8.14, 5.91, 28.07], [-0.08, 3.14, 28.51], [0.0, 6.12, 7.44], [0.0, 8.83, 7.15], [2.11, 8.98, 9.03], [2.1, 5.88, 9.27], [0.0, 6.14, 11.56], [-0.0, 8.86, 11.48], [2.1, 8.92, 13.51], [2.1, 5.94, 13.51], [-0.0, 5.94, 15.61], [0.0, 8.92, 15.61], [2.1, 8.92, 17.71], [2.1, 5.94, 17.71], [-0.0, 5.94, 19.82], [0.0, 8.92, 19.82], [2.1, 8.92, 21.92], [2.1, 5.94, 21.92], [0.06, 5.84, 23.87], [-0.06, 8.99, 24.1], [2.17, 8.92, 26.31], [2.26, 6.04, 26.16], [0.06, 5.79, 27.91], [0.16, 9.11, 28.22], [4.21, 6.12, 7.44], [4.21, 8.83, 7.15], [-2.1, 3.04, 9.03], [6.31, 5.88, 9.27], [4.21, 6.14, 11.56], [4.2, 8.86, 11.48], [-2.1, 2.97, 13.51], [6.31, 5.94, 13.51], [4.2, 5.94, 15.61], [4.2, 8.92, 15.61], [-2.1, 2.97, 17.71], [6.31, 5.94, 17.71], [4.2, 5.94, 19.82], [4.2, 8.92, 19.82], [-2.1, 2.97, 21.92], [6.31, 5.94, 21.92], [4.32, 5.8, 23.98], [-4.14, 3.03, 24.0], [-2.17, 2.98, 26.44], [6.33, 6.01, 26.0], [4.37, 5.9, 28.0], [4.13, 8.69, 28.38], [2.06, 3.24, 46.61], [-1.23, 7.51, 45.24], [-5.46, 7.47, 44.73], [1.18, 7.95, 44.0], [-3.12, 7.82, 43.2], [0.91, 1.63, 42.91], [-0.61, 8.39, 42.05], [-5.28, 7.73, 41.41], [0.78, 10.36, 41.17], [-0.02, 6.26, 40.5], [-5.19, 4.89, 40.33], [1.39, 8.26, 39.63], [-5.71, 7.12, 38.93], [1.09, 10.81, 38.36], [-0.51, 8.55, 37.79], [-4.81, 5.43, 37.1], [1.77, 8.78, 36.37], [2.18, 3.49, 36.26], [-7.0, 5.3, 35.56], [-0.92, 7.91, 35.29], [-5.62, 7.3, 34.74], [1.29, 8.12, 33.74], [-3.15, 7.85, 33.55], [0.96, 1.65, 32.78], [-0.91, 8.34, 32.05], [-5.05, 8.04, 31.51], [0.05, 6.37, 30.58], [-0.75, 5.22, 46.61], [4.37, 3.55, 45.24], [0.14, 3.51, 44.73], [-1.62, 9.93, 44.0], [2.49, 3.86, 43.2], [-1.89, 3.61, 42.91], [4.99, 4.43, 42.05], [0.32, 3.77, 41.41], [6.39, 6.4, 41.17], [-2.82, 8.24, 40.5], [0.42, 0.93, 40.33], [-1.41, 10.24, 39.63], [-0.11, 3.16, 38.93], [6.7, 6.84, 38.36], [5.1, 4.59, 37.79], [0.8, 1.47, 37.1], [-1.03, 10.79, 36.4], [-0.59, 5.44, 36.17], [-1.39, 1.36, 35.55], [4.64, 3.95, 35.35], [-0.01, 3.32, 34.63], [-1.55, 10.11, 33.88], [2.5, 3.84, 33.53], [-1.83, 3.73, 32.64], [4.86, 4.23, 32.06], [0.67, 3.95, 31.47], [-2.73, 8.47, 30.14], [-3.55, 7.2, 46.61], [1.57, 5.53, 45.24], [-2.66, 5.49, 44.73], [3.98, 5.97, 44.0], [-0.32, 5.84, 43.2], [-4.69, 5.6, 42.91], [2.19, 6.41, 42.05], [-2.48, 5.75, 41.41], [3.58, 8.38, 41.17], [2.78, 4.28, 40.5], [-2.39, 2.91, 40.33], [4.19, 6.27, 39.63], [-2.91, 5.14, 38.93], [3.9, 8.82, 38.36], [2.3, 6.57, 37.79], [-2.0, 3.45, 37.1], [4.58, 6.82, 36.4], [-3.38, 7.42, 36.26], [-4.19, 3.33, 35.55], [1.84, 5.96, 35.28], [-2.78, 5.3, 34.67], [4.12, 6.11, 33.87], [-0.29, 5.87, 33.37], [-4.67, 5.65, 32.86], [2.21, 6.13, 32.08], [-2.43, 6.18, 31.51], [2.95, 4.46, 30.17]], "relaxed_positions_A": [[-4.2, 6.12, 7.44], [-4.2, 8.83, 7.15], [-2.1, 8.98, 9.03], [-2.1, 5.88, 9.27], [-4.2, 6.14, 11.56], [-4.2, 8.86, 11.48], [-2.1, 8.92, 13.51], [-2.1, 5.94, 13.51], [-4.2, 5.94, 15.61], [-4.2, 8.92, 15.61], [-2.1, 8.92, 17.71], [-2.1, 5.94, 17.71], [-4.2, 5.94, 19.82], [-4.2, 8.92, 19.82], [-2.1, 8.92, 21.92], [-2.1, 5.94, 21.92], [-4.14, 5.79, 23.95], [4.16, 2.97, 23.95], [-1.85, 9.08, 26.23], [-2.56, 5.94, 26.66], [-3.48, 5.26, 29.2], [-5.89, 6.13, 29.61], [0.0, 0.17, 7.44], [0.0, 2.89, 7.15], [2.11, 3.04, 9.03], [-6.3, 5.88, 9.27], [0.0, 0.19, 11.56], [-0.0, 2.92, 11.48], [2.1, 2.97, 13.51], [-6.31, 5.94, 13.51], [0.0, 0.0, 15.61], [0.0, 2.97, 15.61], [2.1, 2.97, 17.71], [-6.31, 5.94, 17.71], [0.0, 0.0, 19.82], [0.0, 2.97, 19.82], [2.1, 2.97, 21.92], [-6.31, 5.94, 21.92], [0.12, 11.8, 23.94], [0.04, 3.03, 24.1], [1.95, 2.92, 26.13], [-6.38, 5.99, 25.96], [-8.13, 5.92, 28.01], [-0.03, 3.12, 28.37], [0.0, 6.12, 7.44], [0.0, 8.83, 7.15], [2.11, 8.98, 9.03], [2.1, 5.88, 9.27], [0.0, 6.14, 11.56], [-0.0, 8.86, 11.48], [2.1, 8.92, 13.51], [2.1, 5.94, 13.51], [0.0, 5.94, 15.61], [0.0, 8.92, 15.61], [2.1, 8.92, 17.71], [2.1, 5.94, 17.71], [0.0, 5.94, 19.82], [0.0, 8.92, 19.82], [2.1, 8.92, 21.92], [2.1, 5.94, 21.92], [0.09, 5.86, 23.83], [-0.05, 8.95, 24.08], [2.21, 8.9, 26.32], [2.23, 5.99, 26.06], [0.02, 5.92, 27.83], [0.13, 9.06, 28.14], [4.21, 6.12, 7.44], [4.21, 8.83, 7.15], [-2.1, 3.04, 9.03], [6.31, 5.88, 9.27], [4.21, 6.14, 11.56], [4.2, 8.86, 11.48], [-2.1, 2.97, 13.51], [6.31, 5.94, 13.51], [4.2, 5.94, 15.61], [4.2, 8.92, 15.61], [-2.1, 2.97, 17.71], [6.31, 5.94, 17.71], [4.2, 5.94, 19.82], [4.2, 8.92, 19.82], [-2.1, 2.97, 21.92], [6.31, 5.94, 21.92], [4.32, 5.79, 23.97], [-4.19, 2.99, 23.93], [-2.16, 3.05, 26.55], [6.33, 5.98, 26.02], [4.31, 5.79, 27.91], [4.15, 8.54, 28.45], [2.07, 3.16, 46.76], [-1.22, 7.43, 45.39], [-5.46, 7.39, 44.88], [1.19, 7.87, 44.15], [-3.11, 7.74, 43.35], [0.92, 1.55, 43.06], [-0.6, 8.31, 42.2], [-5.27, 7.65, 41.56], [0.79, 10.28, 41.32], [-0.01, 6.18, 40.65], [-5.18, 4.81, 40.48], [1.4, 8.17, 39.78], [-5.71, 7.04, 39.08], [1.1, 10.72, 38.51], [-0.5, 8.47, 37.94], [-4.8, 5.35, 37.25], [1.77, 8.68, 36.53], [2.21, 3.38, 36.36], [-6.98, 5.23, 35.71], [-0.91, 7.86, 35.41], [-5.6, 7.2, 34.81], [1.31, 8.04, 33.91], [-3.1, 7.76, 33.63], [0.97, 1.59, 32.86], [-0.83, 8.13, 32.15], [-5.03, 7.97, 31.66], [0.1, 6.31, 30.46], [-0.74, 5.14, 46.76], [4.38, 3.47, 45.39], [0.15, 3.43, 44.88], [-1.61, 9.85, 44.15], [2.49, 3.77, 43.35], [-1.88, 3.53, 43.06], [5.0, 4.34, 42.2], [0.33, 3.68, 41.56], [6.39, 6.32, 41.32], [-2.81, 8.16, 40.65], [0.42, 0.84, 40.48], [-1.4, 10.16, 39.78], [-0.1, 3.07, 39.08], [6.71, 6.76, 38.51], [5.11, 4.51, 37.94], [0.81, 1.39, 37.25], [-1.04, 10.68, 36.54], [-0.58, 5.35, 36.33], [-1.38, 1.28, 35.7], [4.69, 3.91, 35.43], [0.01, 3.23, 34.78], [-1.5, 10.03, 33.95], [2.52, 3.78, 33.62], [-1.82, 3.61, 32.8], [4.84, 4.12, 32.14], [0.61, 3.98, 31.62], [-2.69, 8.39, 30.28], [-3.54, 7.12, 46.76], [1.58, 5.45, 45.39], [-2.65, 5.41, 44.88], [3.99, 5.89, 44.15], [-0.31, 5.76, 43.35], [-4.68, 5.51, 43.06], [2.2, 6.33, 42.2], [-2.47, 5.67, 41.56], [3.59, 8.3, 41.32], [2.79, 4.19, 40.65], [-2.38, 2.83, 40.48], [4.2, 6.19, 39.78], [-2.9, 5.05, 39.08], [3.9, 8.74, 38.51], [2.3, 6.49, 37.94], [-2.0, 3.37, 37.25], [4.57, 6.71, 36.54], [-3.39, 7.33, 36.36], [-4.18, 3.25, 35.7], [1.88, 5.89, 35.41], [-2.77, 5.2, 34.8], [4.12, 6.05, 33.95], [-0.29, 5.78, 33.58], [-4.63, 5.57, 32.93], [2.09, 6.05, 32.17], [-2.29, 6.02, 31.62], [2.96, 4.39, 30.29]], "largest_force_eV_per_A": 0.07}, "notes_on_the_results": {"warnings": ["The Fermi level has reached r²SCAN's own conduction band, whose carriers hold it back, so the barriers are less sure. The edges are read just behind the relaxed atoms.", "The joined cell has rearranged, moving an atom of Te in GeTe by 3.5 Å, and another search could end elsewhere.", "The crystals have begun to react or mix, and the values include that. These atoms have lost at least half of their shortest bonds to their own crystal, and are bonded to the other: 1 Te of GeTe (from Ge to Nb)."]}, "run_times": ["structure search with the learned potential PET-MAD and D3 (169 atoms): 454 s on 16 vCPUs (AMD EPYC).", "r²SCAN+rVV10 potentials and edges of a bulk crystal in our DFT code (2 atoms): 3 s on 16 vCPUs (AMD EPYC).", "HSE06 band edges of a bulk crystal in our DFT code (2 atoms): 5 s on 16 vCPUs (AMD EPYC).", "r²SCAN+rVV10 relaxation of a slab in our DFT code, 3 runs (81 to 169 atoms): 87 to 1,507 s each on 16 vCPUs (AMD EPYC, Intel Xeon).", "r²SCAN+rVV10 single point of a slab in our DFT code (169 atoms): 385 s on 60 vCPUs (Intel Xeon).", "r²SCAN+rVV10 single point of a slab in our DFT code, 2 runs (81 to 88 atoms): 123 to 423 s each on 16 vCPUs (AMD EPYC, Intel Xeon)."]}